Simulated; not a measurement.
{"title": "Diffusion of In through ε-TaN, as an interstitial", "series": ["Guests in ε-TaN, between the sites", "In in conducting nitrides, between the sites"], "method": "Plane-wave PAW DFT in our DFT code, in a neutral periodic cell of the ideal crystal, of fixed size, at 0 K, with no zero-point energy or spin–orbit coupling. The learned potential PET-OMat-S 1.0 proposed starting structures, and gives none of the values. r²SCAN relaxed them with quicker settings: a 2×2×2 k-mesh, a smearing of 0.2 eV, coarser grids, larger cores for a host's late metals, and plane waves that fade out around 390 eV. r²SCAN's energies are single points at those structures, on a 5×4×4 mesh (interpolated from a coarser one) with that cutoff at 510 eV and a search for lower electronic and magnetic states, and are extrapolated from a smearing of 0.1 eV to none. PBEsol, RPBE and optB86b-vdW gave single points on the coarse mesh, with spin only where r²SCAN has moments and with those structures stretched to each one's own lattice, and take r²SCAN's correction for the mesh. Tantalum has 13 valence electrons.", "search": "The potential found 24 forms and tried 109 paths between them. r²SCAN then made 26 relaxations, screened the saddles that could matter by single points, and made 19 climbing-image elastic bands, from bent starts. No saddle's vibrations were calculated. The search lets the guest push out a host atom that stays near, but adds no other defect to the ideal crystal. This is diffusion through the perfect lattice, while in a real film grain boundaries are often much faster.", "definitions": "The migration barrier is the highest saddle of the lowest path found on which the guest can travel without end, over the defect's lowest form. The highest saddle over the guest's own element is the solution energy plus the barrier. The guest comes from body-centred tetragonal In. A relaxation volume is by how much the defect would swell the crystal at a fixed shape (which the bulk modulus also assumes), and directions are on the conventional cell's three axes.", "known_errors": "Interstitials' barriers in compounds haven't been checked against measurements. In tests, a final mesh 1.6 times as dense moved 9 barriers by 0.01 eV on average (0.4% of their size, and 0.03 eV at most), and 21 vacancies' formation energies by 0.03 eV on average (1.4% of their size, and 0.13 eV at most). Cells of twice the size moved 14 barriers by 0.09 eV on average (3.0% of their size, and 0.39 eV at most), and 12 vacancies' formation energies by 0.07 eV on average (2.3% of their size, and 0.29 eV at most). VASP in our DFT code's place moved 7 barriers by 0.01 eV on average (0.3% of their size, and 0.02 eV at most), and 4 vacancies' formation energies by 0.01 eV on average (0.3% of their size, and 0.02 eV at most). The search can miss a lower path or form. Of 53 routes that a test searched again, twice as hard and with other potentials, 4 ended with a saddle or a resting form over 0.1 eV lower, and 2 with one that much higher, by up to 23% of the barrier. ", "host": {"name": "ε-TaN", "structure": "the hexagonal ε phase", "space_group": "P-62m (189)", "r²SCAN lattice constants, Å": [5.201, 5.201, 2.909], "r²SCAN bulk modulus, GPa": 324, "supercell": "270 sites, at least 14.55 Å from their images", "formation energy, eV per atom": {"r²SCAN": -1.35, "PBEsol": -1.34, "RPBE": -0.98, "optB86b-vdW": -1.34}, "r²SCAN mean Bader charges, e": {"Ta": 1.72, "N": -1.72}, "r²SCAN chemical potentials, in eV from the pure elements'": {"Ta-rich": {"Ta": 0.0, "N": -2.7}, "N-rich": {"Ta": -2.7, "N": 0.0}}}, "values": {"migration barrier, eV": {"r²SCAN": 2.85, "PBEsol": 2.7, "RPBE": 2.65, "optB86b-vdW": 2.68}, "solution energy, eV": {"r²SCAN": 12.03, "PBEsol": 11.6, "RPBE": 11.44, "optB86b-vdW": 11.47}, "highest saddle over the guest's own element, eV": {"r²SCAN": 14.88, "PBEsol": 14.29, "RPBE": 14.09, "optB86b-vdW": 14.15}, "directions": "That barrier is for travel along [0 0 1] or any equivalent.", "migration barrier in all three dimensions, eV": {"r²SCAN": 3.22, "PBEsol": 3.24, "RPBE": 3.13, "optB86b-vdW": 3.18}, "agreement": "r²SCAN, PBEsol, RPBE and optB86b-vdW put the migration barrier from 2.65 to 2.85 eV, a spread of 7% of r²SCAN's value."}, "rates": {"about": "Each is log₁₀ of a rate in s⁻¹, as ν exp(−E/kT) with that functional's energy. ν is 2.8 THz, the frequency in a sine-shaped well of the limiting hop's r²SCAN height, length and mass. That leaves out the entropy and the number of equivalent hops, which can add two or more decades, and an error of 0.1 eV is 0.75 decades at 400 °C.", "one interstitial's passages over the highest saddle": {"100 °C": {"r²SCAN": -26.0, "PBEsol": -24.0, "RPBE": -23.4, "optB86b-vdW": -23.8}, "400 °C": {"r²SCAN": -8.9, "PBEsol": -7.7, "RPBE": -7.4, "optB86b-vdW": -7.7}, "800 °C": {"r²SCAN": -0.9, "PBEsol": -0.2, "RPBE": -0.0, "optB86b-vdW": -0.2}}}, "the lowest form, in r²SCAN": {"form": "The guest is on a site of N, 0.66 Å from its centre. Empty or shared site: Ta (1.4 Å from the guest). An atom of Ta (2.4 Å from the guest) lies off the sites, 2.02 Å from an atom of N. An atom of N (2.8 Å from the guest) lies off the sites, 2.01 Å from an atom of Ta.", "guest's nearest atoms' distances, Å": {"Ta": [2.41, 2.53, 2.53, 2.69, 2.69, 2.97], "N": [2.8, 2.85, 2.85, 2.85]}, "guest's Bader charge, e": -0.58, "guest's Bader volume, Å³": 18.3, "guest's moment, μB": 0.01, "relaxation volume, Å³": 26.2, "atoms around the guest (x y z from it, Å)": "Ta -2.31 0.00 0.68; Ta 1.31 1.73 -1.30; Ta 1.31 -1.73 -1.30; Ta 1.20 1.67 1.72; Ta 1.20 -1.67 1.72; N 0.70 0.00 -2.71; N 0.16 2.83 0.23; N 0.16 -2.83 0.23; N 2.34 0.00 1.63; Ta -1.36 0.00 -2.64; N -2.56 1.96 0.26; N -2.56 -1.96 0.26; N 0.53 0.00 3.26; N 2.80 1.90 0.18; N 2.80 -1.90 0.18"}, "the highest saddle, in r²SCAN": {"on a hop in which": "an atom of Ta moves 2.23 Å and the guest moves 1.48 Å", "guest's nearest atoms' distances, Å": {"N": [1.99, 2.28, 2.35], "Ta": [2.31]}, "guest's Bader charge, e": 0.25, "guest's Bader volume, Å³": 15.4, "guest's moment, μB": 0.0, "relaxation volume, Å³": 25.4, "atoms around the guest (x y z from it, Å)": "N -0.38 1.95 0.00; N -2.25 -0.36 0.00; Ta 1.95 -1.25 0.00; N -0.05 -2.35 0.00; Ta -1.79 1.26 -1.52; Ta -1.79 1.26 1.52; Ta -1.65 -1.91 -1.48; Ta -1.65 -1.91 1.48; Ta 1.02 -0.38 -2.86; Ta 1.02 -0.38 2.86; N -0.04 1.41 -2.89; N -0.04 1.41 2.89; Ta 0.99 2.71 -1.47; Ta 0.99 2.71 1.47; N 2.56 2.35 0.00"}, "path": {"about": "Energies here are r²SCAN's with the quicker settings, over form A, which is the lowest with the final ones. These hops can be repeated without end, and each round advances the guest by 2.91 Å along [0 0 1] on average.", "forms": {"A": {"energy, eV": 0.0, "form": "The guest is on a site of N, 0.66 Å from its centre. Empty or shared site: Ta (1.4 Å from the guest). An atom of Ta (2.4 Å from the guest) lies off the sites, 2.02 Å from an atom of N. An atom of N (2.8 Å from the guest) lies off the sites, 2.01 Å from an atom of Ta."}, "B": {"energy, eV": 0.09, "form": "The guest is on a site of N, 0.68 Å from its centre. Empty or shared site: Ta (1.4 Å from the guest). An atom of Ta (2.4 Å from the guest) lies off the sites, 2.03 Å from an atom of N. An atom of N (2.6 Å from the guest) lies off the sites, 2.01 Å from an atom of Ta."}, "C": {"energy, eV": 1.11, "form": "The guest lies off the sites, 0.93 Å from the nearest. Empty or shared site: Ta (0.9 Å from the guest). An atom of Ta (2.4 Å from the guest) lies off the sites, 2.15 Å from an atom of N."}, "D": {"energy, eV": 2.47, "form": "The guest lies off the sites, 1.65 Å from the nearest. Empty or shared sites: Ta (1.6 Å from the guest), Ta (1.6 Å from the guest). An atom of Ta (2.3 Å from the guest) lies off the sites, 2.0 Å from an atom of N. An atom of Ta (2.3 Å from the guest) lies off the sites, 2.0 Å from an atom of N."}}, "hops": [{"from": "A", "to": "B", "in which": "an atom of Ta moves 0.87 Å", "top, eV": 0.27}, {"from": "B", "to": "C", "in which": "an atom of N moves 1.92 Å", "top, eV": 2.76}, {"from": "C", "to": "D", "in which": "the guest moves 1.51 Å and an atom of Ta moves 1.31 Å", "top, eV": 2.5}, {"from": "D", "to": "C", "in which": "the guest moves 1.51 Å and an atom of Ta moves 1.31 Å", "top, eV": 2.5}, {"from": "C", "to": "C", "in which": "an atom of Ta moves 2.23 Å and the guest moves 1.48 Å", "top, eV": 2.92}, {"from": "C", "to": "B", "in which": "an atom of N moves 1.92 Å", "top, eV": 2.76}, {"from": "B", "to": "A", "in which": "an atom of Ta moves 0.87 Å", "top, eV": 0.27}]}, "run_times": ["r²SCAN relaxation of the perfect supercell, in our DFT code (270 atoms): 568 s on 16 vCPUs (AMD EPYC).", "r²SCAN single points at the full cutoff, on the fine mesh with a search for lower electronic states, and on the coarse mesh, in our DFT code (270 atoms): 63 s on one H200.", "single points in PBEsol, RPBE, optB86b-vdW, in our DFT code (270 atoms): 1,193 s on 8 vCPUs (AMD EPYC).", "relaxations of a reference crystal or molecule in each functional, in our DFT code, 8 runs (1 to 6 atoms): 5 to 84 s each on 8 vCPUs (AMD EPYC, Intel Xeon).", "a search for forms and paths with the learned potential PET-OMat-S 1.0, which only proposes structures, 2 runs (271 atoms): 3,410 to 5,161 s each on 8 vCPUs (AMD EPYC, Intel Xeon).", "a stretch of the search for the lowest path, which is many r²SCAN relaxations and elastic bands, in our DFT code (271 atoms): 1,682 s on one H100.", "r²SCAN single points at the full cutoff, on the fine mesh with a search for lower electronic states, and on the coarse mesh, in our DFT code, 7 runs (271 atoms): 86 to 188 s each on one H100.", "single points in PBEsol, RPBE, optB86b-vdW, in our DFT code (271 atoms): 201 s on one H100."]}